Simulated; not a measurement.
{"title": "Ordered monolayers of R–SH (R = octyl) on bare AlN(10-10)", "method": "Plane-wave PAW DFT in VASP 6.6.1, at 0 K with no vibrations. rev-vdW-DF2 relaxed the structures, and r²SCAN+rVV10, optB88-vdW and BEEF-vdW are single points on those. The three vdW-DFs use VASP's recommended PAW datasets at 500 eV, and r²SCAN+rVV10 harder ones at 600 eV. The single points have real-space projectors, a dipole correction and on a metal a finer mesh of k-points than the relaxations. Smearing is Gaussian, of 0.15 eV on a metal and otherwise 0.03, and energies are extrapolated to none. At each density, rigid molecules with extended chains were packed from random starts, the learned potential PET-MAD-S with D3 relaxed and varied the best of those, and DFT relaxed the lowest few. The free molecule is the lowest of up to four conformers, with its chain extended. A second search on the potential began from the lowest arrangements of the heads and their protons that it had found with ethyl tails.", "known_errors": "This kind of calculation missed our marks against measured monolayers, each of which was compared at its measured density, or else at the one with the lowest energy per molecule. For 33 layers the change of work function was off by 0.5 to 0.6 eV (69 to 87%, by the functional), mostly too negative, which is about as poor as guessing one value. Only 8 of those were measured from a clean face, and there rev-vdW-DF2 was off by 0.4 eV (56%). The tilts of 22 were off by 23° (109%), mostly too large. The thicknesses of 13 were off by 18%, and the densities of 18 by 19%, both mostly too small. The energies are unchecked. A second, harder search of 55 random layers found a packing over 0.1 eV lower for 3 of them, by up to 0.3 eV (16%). It moved their changes of work function, which depend strongly on the packing, by about 0.14 eV (12%) on average, and by up to 1.6 eV. Finer k-points moved 16 layers' energies by at most 0.02 eV (0.3% on average). The layer is a perfect crystal with at most three molecules in its cell, on a flat face. So small a cell can space the heads unevenly, which overstates a layer's crowding. A real layer has disordered chains, domains and pinholes, and may rebuild the face, as thiolates do on Cu, Ag and Au by binding adatoms. The search started from the stated form of the head, with acidic protons free to move, so another form may be lower. No barrier to forming the layer, or to its falling apart, was calculated. The energies leave out the entropy that a gas loses on binding, and any solvent, so they don't by themselves say which density forms. ", "face": {"name": "bare AlN(10-10)", "made": "The slab was cut from the bulk crystal, with 4 bilayers and a bare, relaxed back. The lowest 2 are held. It keeps the lattice constants of r²SCAN+rVV10, and was relaxed again in each layer's own cell."}, "molecule": {"formula": "C₈H₁₈S", "smiles": "SCCCCCCCC", "R": "octyl"}, "equation": "R–SH → RS* + H*", "notation": "* marks what is on the face, and a negative energy is downhill from the clean face and the gas. The H* is on one of the face's anions. A tilt is from the face's normal, and the thickness runs from the clean face's highest atom to each molecule's highest, both other than H, and is averaged over the cell's molecules. The change of work function is that of the vacuum level over the face, against that under the slab. It leaves out band bending.", "layers": [{"molecules_per_nm²": 4.32, "area_per_molecule_Å²": 23.2, "molecules_in_the_cell": 2, "k_points": "2×3", "energy_of_the_equation_per_molecule_eV": {"rev-vdW-DF2": -3.53, "r²SCAN+rVV10": -3.68, "optB88-vdW": -3.83, "BEEF-vdW": -3.27}, "energy_per_area_in_rev-vdW-DF2_eV_per_nm²": -15.3, "change_of_work_function_eV": {"rev-vdW-DF2": -0.37, "r²SCAN+rVV10": -0.31, "optB88-vdW": -0.35, "BEEF-vdW": -0.23}, "tilt_of_each_tail_degrees": [35, 32], "thickness_Å": 10.6, "gauche_bonds_within_the_cell's_tails": 0, "each_molecule's_bonds_to_the_face_Å": ["S–Al 2.26", "S–Al 2.44, S–Al 2.48"], "packings_relaxed_with_the_potential": 427, "DFT's_other_packings_above_it_eV_per_molecule": [0.01, 0.15]}, {"molecules_per_nm²": 3.24, "area_per_molecule_Å²": 30.9, "molecules_in_the_cell": 1, "k_points": "3×3", "energy_of_the_equation_per_molecule_eV": {"rev-vdW-DF2": -3.64, "r²SCAN+rVV10": -3.79, "optB88-vdW": -3.92, "BEEF-vdW": -3.35}, "energy_per_area_in_rev-vdW-DF2_eV_per_nm²": -11.8, "change_of_work_function_eV": {"rev-vdW-DF2": -0.9, "r²SCAN+rVV10": -0.87, "optB88-vdW": -0.89, "BEEF-vdW": -0.8}, "tilt_of_each_tail_degrees": [52], "thickness_Å": 8.3, "gauche_bonds_within_the_cell's_tails": 0, "each_molecule's_bonds_to_the_face_Å": ["S–Al 2.47, S–Al 2.47"], "packings_relaxed_with_the_potential": 206, "DFT's_other_packings_above_it_eV_per_molecule": [0.04, 0.16]}, {"molecules_per_nm²": 2.59, "area_per_molecule_Å²": 38.6, "molecules_in_the_cell": 2, "k_points": "2×2", "energy_of_the_equation_per_molecule_eV": {"rev-vdW-DF2": -3.59, "r²SCAN+rVV10": -3.76, "optB88-vdW": -3.87, "BEEF-vdW": -3.27}, "energy_per_area_in_rev-vdW-DF2_eV_per_nm²": -9.3, "change_of_work_function_eV": {"rev-vdW-DF2": -0.72, "r²SCAN+rVV10": -0.7, "optB88-vdW": -0.72, "BEEF-vdW": -0.64}, "tilt_of_each_tail_degrees": [62, 64], "thickness_Å": 6.9, "gauche_bonds_within_the_cell's_tails": 0, "each_molecule's_bonds_to_the_face_Å": ["S–Al 2.46, S–Al 2.48", "S–Al 2.35, S–Al 2.67"], "packings_relaxed_with_the_potential": 423, "DFT's_other_packings_above_it_eV_per_molecule": [0.11, 0.11]}], "between_the_densities": {"molecules_per_nm²_with_the_lowest_energy_per_molecule": {"rev-vdW-DF2": 3.24, "r²SCAN+rVV10": 3.24, "optB88-vdW": 3.24, "BEEF-vdW": 3.24}, "one_density_is_within_0.05_eV_of_the_lowest_in_every_method": true, "energy_of_each_added_molecule_eV": {"from 2.59 to 3.24 per nm²": {"rev-vdW-DF2": -3.8, "r²SCAN+rVV10": -3.9, "optB88-vdW": -4.1, "BEEF-vdW": -3.7}, "from 3.24 to 4.32 per nm²": {"rev-vdW-DF2": -3.2, "r²SCAN+rVV10": -3.4, "optB88-vdW": -3.6, "BEEF-vdW": -3.0}}, "note": "An added molecule's energy is a small difference between two layers, which magnifies their errors several times."}, "structure_of_one_layer": {"molecules_per_nm²": 4.32, "cell_Å": [[-7.818, 1.462, 0.0], [-0.395, -5.849, 0.0], [0.0, 0.0, 42.0]], "atoms_Å": ["Al -1.43 -0.61 1.20 held", "N -2.65 -4.92 1.00 held", "Al -1.56 -3.67 1.76 held", "N -2.45 -2.00 1.84 held", "Al -0.40 -5.83 3.68 held", "N -1.29 -4.17 3.64 held", "Al -0.20 -2.92 4.51 held", "N -1.09 -1.24 4.53 held", "Al -6.85 -3.64 6.35", "N -7.75 -1.97 6.36", "Al -1.58 -3.66 7.26", "N -2.45 -1.98 7.22", "Al -7.83 1.48 9.06", "N -1.32 -4.18 9.10", "Al -0.23 -2.93 10.00", "N -3.83 -2.68 9.89", "Al -6.91 -3.54 1.20 held", "N -7.73 -1.99 1.00 held", "Al -6.64 -0.75 1.76 held", "N -7.53 0.93 1.84 held", "Al -5.49 -2.90 3.68 held", "N -6.37 -1.24 3.64 held", "Al -5.28 0.00 4.51 held", "N -6.57 -4.17 4.53 held", "Al -4.11 -2.18 6.35", "N -5.02 -0.51 6.33", "Al -6.64 -0.73 7.27", "N -7.55 0.95 7.27", "Al -5.44 -2.89 9.07", "N -6.37 -1.22 9.13", "Al -5.16 0.01 9.94", "N -1.10 -1.25 9.92", "Al -4.17 -2.07 1.20 held", "N -4.99 -0.53 1.00 held", "Al -3.90 0.72 1.76 held", "N -5.19 -3.46 1.84 held", "Al -2.75 -1.44 3.68 held", "N -3.64 0.22 3.64 held", "Al -2.94 -4.38 4.51 held", "N -3.83 -2.71 4.53 held", "Al -1.37 -0.73 6.34", "N -2.65 -4.89 6.32", "Al -4.31 -5.09 7.18", "N -5.22 -3.42 7.24", "Al -2.78 -1.48 9.02", "N -3.61 0.21 8.93", "Al -3.06 -4.33 9.91", "N -6.54 -4.21 9.92", "S -0.22 -3.61 12.16", "C 0.53 -2.16 13.02", "C -0.27 -1.75 14.26", "C 0.44 -0.64 15.04", "C -0.28 -0.24 16.33", "C 0.49 0.82 17.12", "C -0.18 1.22 18.43", "C 0.59 2.31 19.18", "C -0.07 2.72 20.50", "H 0.59 -1.30 12.33", "H 1.56 -2.43 13.30", "H -0.41 -2.64 14.90", "H -1.28 -1.42 13.95", "H 0.55 0.24 14.39", "H 1.47 -0.98 15.30", "H -0.44 -1.13 16.96", "H -1.29 0.15 16.08", "H 1.51 0.44 17.33", "H 0.63 1.72 16.49", "H -1.21 1.58 18.22", "H -0.29 0.33 19.08", "H 0.70 3.20 18.53", "H 1.62 1.95 19.38", "H -0.14 1.86 21.19", "H 0.49 3.51 21.01", "H -1.10 3.09 20.33", "S -3.68 0.37 11.85", "C -4.27 1.80 12.84", "C -3.50 1.95 14.15", "C -3.94 3.21 14.90", "C -3.35 3.33 16.31", "C -3.82 4.58 17.04", "C -3.30 4.69 18.48", "C -3.77 5.96 19.19", "C -3.26 6.07 20.62", "H -5.34 1.65 13.04", "H -4.15 2.70 12.21", "H -2.41 2.00 13.94", "H -3.66 1.06 14.78", "H -5.05 3.21 14.98", "H -3.67 4.10 14.30", "H -2.24 3.32 16.25", "H -3.63 2.43 16.89", "H -3.50 5.48 16.47", "H -4.92 4.61 17.05", "H -3.63 3.81 19.05", "H -2.19 4.67 18.47", "H -4.87 6.00 19.18", "H -3.43 6.84 18.61", "H -2.16 6.07 20.65", "H -3.61 7.00 21.11", "H -3.61 5.22 21.23", "H -6.68 -3.83 10.87", "H -1.34 -0.98 10.88"]}, "run_times": ["rev-vdW-DF2 relaxation of a molecule in VASP, with the learned potential PET-MAD-S choosing the steps, 2 runs (27 atoms): 268 to 273 s each on 32 vCPUs (AMD EPYC).", "single points of a molecule in VASP, in rev-vdW-DF2, optB88-vdW, BEEF-vdW (27 atoms): 271 s on 32 vCPUs (AMD EPYC).", "single points of a molecule in VASP, in r²SCAN+rVV10 (27 atoms): 659 s on 32 vCPUs (AMD EPYC).", "search over packings with the learned potential PET-MAD-S and D3, 12 runs (66 to 134 atoms): 294 to 1,085 s each on 32 vCPUs (AMD EPYC, Intel Xeon).", "rev-vdW-DF2 relaxation in VASP, with the learned potential PET-MAD-S choosing the steps, 12 runs (59 to 134 atoms): 181 to 1,494 s each on 32 vCPUs (AMD EPYC, Intel Xeon).", "rev-vdW-DF2 relaxation in VASP, with the learned potential PET-MAD-S choosing the steps, 6 runs (32 to 48 atoms): 236 to 612 s each on 16 vCPUs (AMD EPYC, Intel Xeon).", "single points in VASP, in rev-vdW-DF2, optB88-vdW, BEEF-vdW, 4 runs (59 to 134 atoms): 304 to 876 s each on 32 vCPUs (AMD EPYC).", "single points in VASP, in r²SCAN+rVV10, 6 runs (32 to 134 atoms): 361 to 1,334 s each on 32 vCPUs (AMD EPYC).", "single points in VASP, in rev-vdW-DF2, with spin, 3 runs (59 to 134 atoms): 192 to 553 s each on 32 vCPUs (AMD EPYC).", "single points in VASP, in rev-vdW-DF2, optB88-vdW, BEEF-vdW, 2 runs (32 to 48 atoms): 265 to 610 s each on 16 vCPUs (AMD EPYC).", "search over packings with the learned potential PET-MAD-S and D3, 6 runs (41 to 59 atoms): 119 to 347 s each on 16 vCPUs (AMD EPYC, Intel Xeon)."]}